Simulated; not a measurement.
{"formula": "ZrNi4", "space_group": "Imma", "property": "Bader charges", "method": {"name": "r²SCAN, with Bader's analysis of the density", "program": "our DFT code", "known_error": "In our tests on over 100 crystals, our DFT code's and VASP's mean charges of an element differed by 0.01 e in the median, and by about 0.3 e at most, in perchlorates, where our DFT code's match a calculation with all the electrons."}, "notes": ["Sites are numbered by element in the order of the structure's list, and are given only where an element's atoms differ by 0.05 e or more.", "A Bader charge is not an oxidation state: in a salt it's usually smaller, and in an alloy it also counts how the atoms share the space.", "Our own script averages the atoms' charges, and gives any maximum of the density on a bond between two like atoms of a non-metal or metalloid to those atoms.", "Electrons between the atoms, as in an electride, count as an atom's unless the density has a maximum there."], "caution": "The crystal's structure or ground state is in some doubt; see the notes after the results.", "values": {"mean_charges_e": {"Zr": 1.63, "Ni": -0.41}, "charges_of_unlike_sites_e": {"Ni1": -0.45, "Ni2": -0.38, "Ni3": -0.4}, "mean_basin_volumes_Å3": {"Zr": 12.2, "Ni": 12.5}}, "structure": {"cell": {"a": 3.871, "b": 5.262, "c": 12.223}, "sites": [["Zr", "4e", 0, 0.25, 0.3878], ["Ni", "4a", 0, 0, 0], ["Ni", "4e", 0, 0.25, 0.6087], ["Ni", "8h", 0, 0.0285, 0.8032]], "relaxed_in": "r²SCAN", "starting_structure": "a guess, made by putting other elements into a known structure and scaling its cell"}, "ground_state": {"method": "r²SCAN", "program": "our DFT code", "energy_above_hull_meV_per_atom": 68, "magnetic_order": "ferromagnetic", "kind_of_order_is_decided_in_this_method": false}, "notes_on_the_results": {"notes": ["The remaining notes are on the crystal's structure and ground state.", "Another structure of this formula, one built by analogy with a form of ErNi₄, in space group C2/m, lies 66 meV per atom below the crystal.", "The magnetic order is undecided, since the lowest states are too close to rank with confidence. DFT often gives a metal weak moments that the real one lacks, so this one's may not be real."]}, "run_times": {"this_property": ["Our DFT code, r²SCAN single point with Bader charges (10 atoms, 800 k-points, spin-polarised): 1.7 min on 16 vCPUs (Intel Xeon)."]}}